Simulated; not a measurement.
{"material": "I4/mmm Sr₄P₂O(001) on Fd-3m Si(100)", "family": "junctions of semiconductors and insulators", "design": {"substrate": "Si", "film": "Sr4P2O", "fit": 1}, "method": "One abrupt interface between two stoichiometric slabs in vacuum, at 0 K, with the film strained to the substrate. Indices are on the axes of each space group's standard setting. Each crystal was relaxed beforehand in r²SCAN+rVV10 in VASP. The learned potential PET-MAD ranked its faces and endings, and with D3 chose the arrangement, and but for magnetic metals and some other magnets set the film's thinning and inner displacements and each slab's far face, which DFT holds as they are. r²SCAN+rVV10 in our DFT code (PAW, 480 eV, dipole correction) relaxed up to 6 Å on each side of the interface, and the same atoms of each slab alone, for up to three pairs of endings. The values are those of the pair with the highest work of separation less the cost of its two cuts, which is the potential's less what the bare slabs gain in DFT. Band edges are those of the unstrained bulk crystals in HSE06, plus any spin–orbit shift from r²SCAN in VASP, lined up by the atoms' potentials in each slab's middle, and followed to the interface along any field there.", "check_against_measurements": {"summary": "The valence offsets were compared with published measurements on 103 pairs, whatever face was measured, and the conduction offsets on 40, many of them derived from measured gaps. They were 0.91 and 0.93 eV off (root mean square). Half of the valence offsets were within 0.38 eV, but 19 missed by over 1 eV, and the worst by 3.9 eV. Sorted afterwards, those with a face that is said to be made neutral by a partly filled plane, or with a warning of a field, did no better than predicting no change, and those with a gap of over 6 eV were about 1.2 eV off. The work and the dipole are unchecked. About a fifth of the library was added after this comparison: most of its magnets, ordered alloys and semimetals, every crystal of over 24 atoms, and those with Pr, Nd or a noble gas.", "properties": {"valence offset": {"bar": "missed, with a mean error in a change of 0.92 eV, against a bar of 0.35 and 1.76 for predicting no change", "least_change_taken_as_resolved": "0.95 eV"}, "conduction offset": {"bar": "missed, with a mean error in a change of 0.70 eV, against a bar of 0.35 and 1.42 for predicting no change", "least_change_taken_as_resolved": "0.95 eV"}}}, "known_limit": "Our DFT code often warns that a k-mesh, which is shifted off Γ, lacks the crystal's symmetry. For 107 bulk crystals with that warning, the HSE06 gaps were within 0.1 eV of VASP's. Its effect on the slabs is untested.", "warnings": ["Nothing tests how far the two crystals would react in time, or whether this interface could be grown. Other faces, endings or oxygen contents can give very different values."], "caution": "Some of these results are doubtful; see the notes after them.", "substrate": {"formula": "Si", "space_group": "Fd-3m", "lattice_lengths_A": [5.431, 5.431, 5.431], "face": "(100)", "cells_in_the_ending": 1, "outer_planes_before_relaxing": "Si, Si at 1.4 Å, Si at 2.7 Å", "hse06_gap_eV": 1.12, "r2scan_rvv10_gap_without_spin_orbit_coupling_eV": 0.72, "spin_orbit_coupling_included": false, "bare_ionisation_energy_eV": 5.36, "bare_electron_affinity_eV": 4.25}, "film": {"formula": "Sr4P2O", "space_group": "I4/mmm", "lattice_lengths_A": [4.796, 4.796, 15.947], "face": "(001)", "cells_in_the_ending": 1, "outer_planes_before_relaxing": "Sr, P at 0.6 Å, Sr₂O at 2.8 Å", "on_the_relaxed_bare_face": "each element's outermost atom lies at a depth of 0.0 Å for Sr, 0.6 Å for P and 2.5 Å for O", "note": "The lattice lengths are the unstrained crystal's, and the bare levels the strained film's.", "hse06_gap_eV": 1.91, "r2scan_rvv10_gap_without_spin_orbit_coupling_eV": 1.52, "spin_orbit_coupling_included": true, "bare_ionisation_energy_eV": 3.84, "bare_electron_affinity_eV": 1.94}, "fit": "5 cells of Sr₄P₂O(001) on 8 of Si(100), with [120] along [001], in 118.0 Å² and 257 atoms; the film is strained by +1.3% and +1.3% in the plane and −0.5% along its normal", "values": {"valence_offset_eV": -0.22, "conduction_offset_eV": 0.57, "work_of_separation_J_per_m2": 1.42, "shortest_distance_across_A": 2.28, "interface_dipole_eV": -1.74, "alignment": "straddling (type I), with the lower conduction edge in Si and the higher valence edge in Si"}, "standard_errors": {}, "definitions": {"valence_offset_eV": "The film's valence edge less the substrate's.", "conduction_offset_eV": "The film's conduction edge less the substrate's.", "work_of_separation_J_per_m2": "The energy to part the interface into two relaxed slabs, with the film still strained.", "shortest_distance_across_A": "The shortest distance between an atom of the substrate and one of the film.", "interface_dipole_eV": "How far joining raises the film's levels against the substrate's, from where a common vacuum level puts them."}, "search": ["the learned potential PET-MAD, with D3's dispersion, relaxed 32 placings, and has a work of separation of 1.44 J/m² for this one", "Si ends, before relaxing and in one cell of its face, in Si, Si at 1.4 Å, Si at 2.7 Å", "Sr₄P₂O ends, before relaxing and in one cell of its face, in Sr, P at 0.6 Å, Sr₂O at 2.8 Å", "the far face of Si, away from the interface, is capped with hydrogen, which the count of atoms includes"], "other_endings": [], "bonding": "shortest distance across 2.28 Å (P–Si, the film's atom first); contacts within 1.17 times their covalent radii and 0.7 Å of both atoms' shortest: P–Si 3.4 per nm² at 2.28–2.31 Å, Sr–Si 13.6 per nm² at 2.97–3.58 Å", "structure": {"cell_A": [[7.681, 7.681, 0.0], [-7.681, 7.681, 0.0], [0.0, 0.0, 60.48]], "symbols": "Si Si Si Si Si Si Si Si Si Si Si Si Si Si Si Si Si H H Si Si Si Si Si Si Si Si Si Si Si Si Si Si Si Si Si H H Si Si Si Si Si Si Si Si Si Si Si Si Si Si Si Si Si H H Si Si Si Si Si Si Si Si Si Si Si Si Si Si Si Si Si H H Si Si Si Si Si Si Si Si Si Si Si Si Si Si Si Si Si H H Si Si Si Si Si Si Si Si Si Si Si Si Si Si Si Si Si H H Si Si Si Si Si Si Si Si Si Si Si Si Si Si Si Si Si H H Si Si Si Si Si Si Si Si Si Si Si Si Si Si Si Si Si H H Sr P Sr Sr O P Sr Sr P Sr Sr O P Sr Sr P Sr Sr O P Sr Sr P Sr Sr O P Sr Sr P Sr Sr O P Sr Sr P Sr Sr O P Sr Sr P Sr Sr O P Sr Sr P Sr Sr O P Sr Sr P Sr Sr O P Sr Sr P Sr Sr O P Sr Sr P Sr Sr O P Sr Sr P Sr Sr O P Sr Sr P Sr Sr O P Sr Sr P Sr Sr O P Sr Sr P Sr Sr O P Sr", "substrate_atoms": 152, "positions_from_the_learned_potential_A": [[-1.92, 6.06, 8.54], [-3.84, 5.74, 9.83], [3.84, 11.5, 11.19], [-1.92, 3.84, 12.55], [-1.92, 5.76, 13.9], [-3.84, 5.76, 15.26], [3.84, 11.52, 16.62], [-1.92, 3.84, 17.97], [-1.92, 5.76, 19.33], [-3.84, 5.76, 20.69], [-3.84, 3.84, 22.05], [-1.92, 3.84, 23.4], [-1.92, 5.76, 24.76], [-3.84, 5.8, 26.06], [-3.79, 3.84, 27.27], [-2.09, 3.7, 28.86], [-2.94, 5.45, 30.23], [-1.93, 7.53, 8.32], [-1.92, 5.5, 7.17], [-1.92, 9.9, 8.54], [-3.84, 9.58, 9.83], [-3.84, 7.66, 11.19], [-1.92, 7.68, 12.55], [-1.92, 9.6, 13.9], [-3.84, 9.6, 15.26], [-3.84, 7.68, 16.62], [-1.92, 7.68, 17.97], [-1.92, 9.6, 19.33], [-3.84, 9.6, 20.69], [-3.84, 7.68, 22.05], [-1.92, 7.68, 23.4], [-1.92, 9.6, 24.76], [-3.84, 9.58, 26.08], [-3.79, 7.69, 27.44], [-2.07, 7.51, 29.07], [-2.61, 9.45, 30.3], [-1.93, 11.37, 8.32], [-1.92, 9.34, 7.17], [1.92, 2.22, 8.54], [-0.0, 1.9, 9.83], [0.0, 15.34, 11.19], [-5.76, 7.68, 12.55], [-5.76, 9.6, 13.9], [0.0, 1.92, 15.26], [0.0, 0.0, 16.62], [-5.76, 7.68, 17.97], [-5.76, 9.6, 19.33], [0.0, 1.92, 20.69], [-7.68, 7.68, 22.05], [-5.76, 7.68, 23.4], [-5.76, 9.6, 24.76], [0.01, 1.97, 26.18], [0.01, 0.04, 27.53], [-5.66, 7.76, 28.83], [-5.14, 9.74, 30.24], [1.91, 3.69, 8.32], [-5.76, 9.34, 7.17], [1.92, 6.06, 8.54], [-0.0, 5.74, 9.83], [0.0, 3.82, 11.19], [1.92, 3.84, 12.55], [1.92, 5.76, 13.9], [0.0, 5.76, 15.26], [0.0, 3.84, 16.62], [1.92, 3.84, 17.97], [1.92, 5.76, 19.33], [0.0, 5.76, 20.69], [0.0, 3.84, 22.05], [1.92, 3.84, 23.4], [1.92, 5.76, 24.76], [-0.0, 5.77, 26.22], [0.01, 3.87, 27.66], [2.09, 3.99, 28.94], [2.87, 6.06, 30.18], [1.91, 7.53, 8.32], [1.92, 5.5, 7.17], [1.92, 9.9, 8.54], [-0.0, 9.58, 9.83], [0.0, 7.66, 11.19], [1.92, 7.68, 12.55], [1.92, 9.6, 13.9], [0.0, 9.6, 15.26], [0.0, 7.68, 16.62], [1.92, 7.68, 17.97], [1.92, 9.6, 19.33], [0.0, 9.6, 20.69], [0.0, 7.68, 22.05], [1.92, 7.68, 23.4], [1.92, 9.6, 24.76], [-0.02, 9.54, 26.19], [-0.03, 7.65, 27.7], [2.06, 7.83, 28.87], [2.65, 9.67, 30.22], [1.91, 11.37, 8.32], [1.92, 9.34, 7.17], [-5.76, 6.06, 8.54], [-0.0, 13.42, 9.83], [0.0, 11.5, 11.19], [1.92, 11.52, 12.55], [1.92, 13.44, 13.9], [0.0, 13.44, 15.26], [-0.0, 11.52, 16.62], [1.92, 11.52, 17.97], [-5.76, 5.76, 19.33], [0.0, 13.44, 20.69], [0.0, 11.52, 22.05], [1.92, 11.52, 23.4], [1.92, 13.44, 24.76], [-0.0, 13.43, 26.18], [-0.01, 11.46, 27.56], [2.08, 11.46, 28.68], [-5.34, 5.7, 30.0], [-5.77, 7.53, 8.32], [1.92, 13.18, 7.17], [5.76, 6.06, 8.54], [3.84, 5.74, 9.83], [-3.84, 11.5, 11.19], [-1.92, 11.52, 12.55], [5.76, 5.76, 13.9], [3.84, 5.76, 15.26], [-3.84, 11.52, 16.62], [-1.92, 11.52, 17.97], [-1.92, 13.44, 19.33], [3.84, 5.76, 20.69], [-3.84, 11.52, 22.05], [-1.92, 11.52, 23.4], [5.76, 5.76, 24.76], [3.84, 5.73, 26.06], [-3.85, 11.49, 27.39], [-2.03, 11.41, 28.85], [5.26, 5.81, 29.91], [5.75, 7.53, 8.32], [-1.92, 13.18, 7.17], [-1.92, 2.22, 8.54], [3.84, 9.58, 9.83], [3.84, 7.66, 11.19], [5.76, 7.68, 12.55], [5.76, 9.6, 13.9], [3.84, 9.6, 15.26], [3.84, 7.68, 16.62], [5.76, 7.68, 17.97], [-1.92, 1.92, 19.33], [3.84, 9.6, 20.69], [3.84, 7.68, 22.05], [5.76, 7.68, 23.4], [5.76, 9.6, 24.76], [3.84, 9.61, 26.0], [3.75, 7.7, 27.27], [5.59, 7.75, 28.64], [5.09, 9.51, 30.23], [-1.93, 3.69, 8.32], [5.76, 9.34, 7.17], [-4.74, 7.3, 53.31], [-3.2, 4.2, 52.75], [2.17, 12.66, 50.62], [-2.44, 6.51, 50.62], [-4.74, 7.28, 50.73], [-3.2, 4.21, 48.43], [-4.74, 7.28, 47.79], [-3.2, 4.21, 45.41], [6.01, 8.82, 44.77], [-2.44, 6.51, 42.64], [2.17, 12.66, 42.64], [-3.2, 4.21, 42.63], [-4.74, 7.28, 40.5], [-3.2, 4.21, 39.86], [-4.74, 7.28, 37.48], [-3.2, 4.21, 36.84], [2.27, 12.54, 34.67], [-2.33, 6.56, 34.89], [-4.69, 7.28, 34.78], [-2.7, 4.84, 32.45], [7.45, 7.75, 31.08], [-0.13, 5.76, 53.31], [1.4, 2.66, 52.75], [-0.9, 3.44, 50.62], [2.17, 4.98, 50.62], [-0.13, 5.74, 50.73], [1.4, 2.67, 48.43], [-0.13, 5.74, 47.79], [1.4, 2.67, 45.41], [-4.74, 7.28, 44.77], [2.17, 4.98, 42.64], [-0.9, 3.44, 42.64], [1.4, 2.67, 42.63], [-0.13, 5.74, 40.5], [1.4, 2.67, 39.86], [-0.13, 5.75, 37.48], [1.41, 2.67, 36.84], [-1.05, 3.45, 34.74], [2.11, 4.96, 34.92], [-0.12, 5.74, 35.06], [1.67, 2.28, 32.36], [-4.41, 7.35, 32.27], [1.4, 10.37, 53.31], [2.94, 7.27, 52.75], [0.63, 8.05, 50.62], [3.71, 9.59, 50.62], [1.4, 10.35, 50.73], [2.94, 7.28, 48.43], [1.4, 10.35, 47.79], [2.94, 7.28, 45.41], [-3.2, 11.89, 44.77], [3.71, 9.59, 42.64], [0.64, 8.05, 42.64], [2.94, 7.28, 42.63], [1.4, 10.35, 40.5], [2.94, 7.28, 39.86], [1.4, 10.35, 37.48], [2.94, 7.28, 36.84], [0.7, 8.03, 34.39], [3.73, 9.55, 33.34], [1.52, 10.26, 34.6], [2.43, 6.51, 32.36], [-3.22, 11.96, 32.32], [6.01, 8.83, 53.31], [-0.13, 13.42, 52.75], [5.24, 6.51, 50.62], [-7.05, 8.05, 50.62], [6.01, 8.82, 50.73], [-0.13, 13.42, 48.43], [6.01, 8.82, 47.79], [-0.13, 13.43, 45.41], [1.41, 10.35, 44.77], [-7.04, 8.05, 42.64], [5.24, 6.51, 42.64], [-0.13, 13.43, 42.63], [6.01, 8.82, 40.5], [-0.13, 13.43, 39.86], [6.01, 8.82, 37.48], [-0.13, 13.43, 36.84], [5.15, 6.63, 34.81], [-7.11, 8.0, 34.78], [5.93, 8.88, 34.79], [-0.23, 13.39, 33.06], [0.23, 11.25, 31.18], [-3.21, 11.9, 53.31], [-1.67, 8.81, 52.75], [-3.97, 9.59, 50.62], [-0.9, 11.12, 50.62], [-3.21, 11.89, 50.73], [-1.67, 8.82, 48.43], [-3.2, 11.89, 47.79], [-1.67, 8.82, 45.41], [-0.13, 5.74, 44.77], [-0.9, 11.12, 42.64], [-3.97, 9.59, 42.64], [-1.67, 8.82, 42.63], [-3.2, 11.89, 40.5], [-1.67, 8.82, 39.86], [-3.2, 11.89, 37.48], [-1.67, 8.82, 36.84], [-3.97, 9.61, 34.87], [-0.81, 11.13, 34.84], [-3.22, 11.89, 34.86], [-1.85, 9.23, 32.45], [0.08, 4.7, 31.26]], "relaxed_positions_A": [[-1.92, 6.06, 8.54], [-3.84, 5.74, 9.83], [3.84, 11.5, 11.19], [-1.92, 3.84, 12.55], [-1.92, 5.76, 13.9], [-3.84, 5.76, 15.26], [3.84, 11.52, 16.62], [-1.92, 3.84, 17.97], [-1.92, 5.76, 19.33], [-3.84, 5.76, 20.69], [-3.84, 3.84, 22.05], [-1.92, 3.84, 23.4], [-1.92, 5.76, 24.76], [-3.84, 5.8, 26.07], [-3.79, 3.83, 27.29], [-2.08, 3.7, 28.86], [-2.94, 5.47, 30.23], [-1.93, 7.53, 8.32], [-1.92, 5.5, 7.17], [-1.92, 9.9, 8.54], [-3.84, 9.58, 9.83], [-3.84, 7.66, 11.19], [-1.92, 7.68, 12.55], [-1.92, 9.6, 13.9], [-3.84, 9.6, 15.26], [-3.84, 7.68, 16.62], [-1.92, 7.68, 17.97], [-1.92, 9.6, 19.33], [-3.84, 9.6, 20.69], [-3.84, 7.68, 22.05], [-1.92, 7.68, 23.4], [-1.92, 9.6, 24.76], [-3.84, 9.58, 26.08], [-3.79, 7.69, 27.45], [-2.07, 7.52, 29.06], [-2.59, 9.46, 30.33], [-1.93, 11.37, 8.32], [-1.92, 9.34, 7.17], [1.92, 2.22, 8.54], [-0.0, 1.9, 9.83], [0.0, 15.34, 11.19], [-5.76, 7.68, 12.55], [-5.76, 9.6, 13.9], [0.0, 1.92, 15.26], [0.0, 0.0, 16.62], [-5.76, 7.68, 17.97], [-5.76, 9.6, 19.33], [0.0, 1.92, 20.69], [-7.68, 7.68, 22.05], [-5.76, 7.68, 23.4], [-5.76, 9.6, 24.76], [0.01, 1.97, 26.18], [-0.01, 0.04, 27.53], [-5.66, 7.74, 28.82], [-5.15, 9.73, 30.26], [1.91, 3.69, 8.32], [-5.76, 9.34, 7.17], [1.92, 6.06, 8.54], [-0.0, 5.74, 9.83], [0.0, 3.82, 11.19], [1.92, 3.84, 12.55], [1.92, 5.76, 13.9], [0.0, 5.76, 15.26], [0.0, 3.84, 16.62], [1.92, 3.84, 17.97], [1.92, 5.76, 19.33], [0.0, 5.76, 20.69], [0.0, 3.84, 22.05], [1.92, 3.84, 23.4], [1.92, 5.76, 24.76], [-0.0, 5.77, 26.22], [0.01, 3.87, 27.66], [2.08, 3.98, 28.95], [2.86, 6.04, 30.17], [1.91, 7.53, 8.32], [1.92, 5.5, 7.17], [1.92, 9.9, 8.54], [-0.0, 9.58, 9.83], [0.0, 7.66, 11.19], [1.92, 7.68, 12.55], [1.92, 9.6, 13.9], [0.0, 9.6, 15.26], [0.0, 7.68, 16.62], [1.92, 7.68, 17.97], [1.92, 9.6, 19.33], [0.0, 9.6, 20.69], [0.0, 7.68, 22.05], [1.92, 7.68, 23.4], [1.92, 9.6, 24.76], [-0.02, 9.55, 26.19], [-0.03, 7.66, 27.7], [2.06, 7.83, 28.86], [2.67, 9.66, 30.24], [1.91, 11.37, 8.32], [1.92, 9.34, 7.17], [-5.76, 6.06, 8.54], [-0.0, 13.42, 9.83], [0.0, 11.5, 11.19], [1.92, 11.52, 12.55], [1.92, 13.44, 13.9], [0.0, 13.44, 15.26], [0.0, 11.52, 16.62], [1.92, 11.52, 17.97], [-5.76, 5.76, 19.33], [0.0, 13.44, 20.69], [0.0, 11.52, 22.05], [1.92, 11.52, 23.4], [1.92, 13.44, 24.76], [-0.0, 13.43, 26.19], [0.0, 11.47, 27.56], [2.09, 11.45, 28.7], [-5.33, 5.71, 29.98], [-5.77, 7.53, 8.32], [1.92, 13.18, 7.17], [5.76, 6.06, 8.54], [3.84, 5.74, 9.83], [-3.84, 11.5, 11.19], [-1.92, 11.52, 12.55], [5.76, 5.76, 13.9], [3.84, 5.76, 15.26], [-3.84, 11.52, 16.62], [-1.92, 11.52, 17.97], [-1.92, 13.44, 19.33], [3.84, 5.76, 20.69], [-3.84, 11.52, 22.05], [-1.92, 11.52, 23.4], [5.76, 5.76, 24.76], [3.84, 5.74, 26.07], [-3.84, 11.49, 27.4], [-2.03, 11.45, 28.86], [5.25, 5.83, 29.93], [5.75, 7.53, 8.32], [-1.92, 13.18, 7.17], [-1.92, 2.22, 8.54], [3.84, 9.58, 9.83], [3.84, 7.66, 11.19], [5.76, 7.68, 12.55], [5.76, 9.6, 13.9], [3.84, 9.6, 15.26], [3.84, 7.68, 16.62], [5.76, 7.68, 17.97], [-1.92, 1.92, 19.33], [3.84, 9.6, 20.69], [3.84, 7.68, 22.05], [5.76, 7.68, 23.4], [5.76, 9.6, 24.76], [3.84, 9.61, 26.0], [3.76, 7.7, 27.28], [5.59, 7.76, 28.66], [5.09, 9.52, 30.23], [-1.93, 3.69, 8.32], [5.76, 9.34, 7.17], [-4.72, 7.29, 53.33], [-3.19, 4.19, 52.76], [2.19, 12.65, 50.64], [-2.42, 6.51, 50.64], [-4.72, 7.27, 50.75], [-3.19, 4.2, 48.45], [-4.72, 7.27, 47.81], [-3.19, 4.2, 45.43], [6.03, 8.81, 44.79], [-2.42, 6.51, 42.65], [2.19, 12.65, 42.65], [-3.19, 4.2, 42.65], [-4.72, 7.27, 40.52], [-3.19, 4.2, 39.88], [-4.72, 7.27, 37.49], [-3.18, 4.2, 36.85], [2.28, 12.54, 34.72], [-2.32, 6.54, 34.92], [-4.68, 7.28, 34.82], [-2.74, 4.84, 32.44], [7.45, 7.76, 31.1], [-0.12, 5.75, 53.33], [1.42, 2.66, 52.76], [-0.88, 3.43, 50.64], [2.19, 4.97, 50.64], [-0.12, 5.74, 50.75], [1.42, 2.66, 48.45], [-0.11, 5.74, 47.81], [1.42, 2.67, 45.43], [-4.72, 7.27, 44.79], [2.19, 4.97, 42.65], [-0.88, 3.43, 42.65], [1.42, 2.67, 42.65], [-0.11, 5.74, 40.52], [1.42, 2.67, 39.88], [-0.11, 5.74, 37.49], [1.42, 2.67, 36.85], [-1.02, 3.44, 34.76], [2.12, 4.96, 34.93], [-0.11, 5.73, 35.08], [1.66, 2.3, 32.39], [-4.44, 7.35, 32.32], [1.42, 10.36, 53.33], [2.96, 7.27, 52.76], [0.65, 8.04, 50.64], [3.72, 9.58, 50.64], [1.42, 10.35, 50.75], [2.96, 7.27, 48.45], [1.42, 10.35, 47.81], [2.96, 7.27, 45.43], [-3.18, 11.88, 44.79], [3.73, 9.58, 42.65], [0.65, 8.04, 42.65], [2.96, 7.27, 42.65], [1.42, 10.34, 40.52], [2.96, 7.27, 39.88], [1.42, 10.35, 37.49], [2.96, 7.27, 36.85], [0.71, 8.02, 34.45], [3.75, 9.54, 33.44], [1.55, 10.25, 34.68], [2.43, 6.51, 32.35], [-3.21, 11.95, 32.34], [6.03, 8.82, 53.33], [-0.11, 13.41, 52.76], [5.26, 6.51, 50.64], [-7.03, 8.04, 50.64], [6.03, 8.81, 50.75], [-0.11, 13.42, 48.45], [6.03, 8.81, 47.81], [-0.11, 13.42, 45.43], [1.42, 10.35, 44.79], [-7.03, 8.04, 42.65], [5.26, 6.51, 42.65], [-0.11, 13.42, 42.65], [6.03, 8.81, 40.52], [-0.11, 13.42, 39.88], [6.03, 8.81, 37.49], [-0.11, 13.42, 36.85], [5.2, 6.6, 34.85], [-7.1, 7.99, 34.82], [5.93, 8.88, 34.83], [-0.18, 13.37, 33.06], [0.24, 11.22, 31.2], [-3.19, 11.9, 53.33], [-1.65, 8.8, 52.76], [-3.96, 9.58, 50.64], [-0.88, 11.11, 50.64], [-3.19, 11.88, 50.75], [-1.65, 8.81, 48.45], [-3.19, 11.88, 47.81], [-1.65, 8.81, 45.43], [-0.11, 5.74, 44.79], [-0.88, 11.11, 42.65], [-3.95, 9.58, 42.65], [-1.65, 8.81, 42.65], [-3.19, 11.88, 40.52], [-1.65, 8.81, 39.88], [-3.19, 11.88, 37.49], [-1.65, 8.81, 36.85], [-3.95, 9.6, 34.91], [-0.79, 11.14, 34.88], [-3.2, 11.89, 34.89], [-1.85, 9.21, 32.48], [0.07, 4.77, 31.3]], "largest_force_eV_per_A": 0.019}, "notes_on_the_results": {"warnings": ["The joined cell has rearranged, moving an atom of Sr in Sr₄P₂O by 2.0 Å, and another search could end elsewhere.", "The crystals have begun to react or mix, and the values include that. These atoms have lost at least half of their shortest bonds to their own crystal, and are bonded to the other: 3 Sr of Sr₄P₂O (from O to Si)."]}, "run_times": ["structure search with the learned potential PET-MAD and D3 (257 atoms): 799 s on 16 vCPUs (AMD EPYC).", "r²SCAN+rVV10 potentials and edges of a bulk crystal in our DFT code, 2 runs (2 to 7 atoms): 5 to 6 s each on 16 vCPUs (AMD EPYC, Intel Xeon).", "HSE06 band edges of a bulk crystal in our DFT code, 2 runs (2 to 7 atoms): 6 to 9 s each on 16 vCPUs (AMD EPYC, Intel Xeon).", "r²SCAN+rVV10 relaxation of a slab in our DFT code, 3 runs (105 to 257 atoms): 141 to 648 s each on 16 vCPUs (AMD EPYC).", "r²SCAN+rVV10 single point of a slab in our DFT code, 3 runs (105 to 257 atoms): 51 to 193 s each on 16 vCPUs (AMD EPYC)."]}